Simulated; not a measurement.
{"series": "Tensile strength of grain boundaries in NiAl (CsCl type): the misorientation of the (111) twin, on other planes through [1-10]", "what_changes": "the plane's inclination to (111)", "about": "These values are gathered from the members' own records, and the series may have further members that aren't given here. A pair of members is compared in the methods that have both. The methods disagree on it if two put it in opposite orders, each by more than any stated margin, and it's otherwise too close to tell if one is within that margin. Signs are counted likewise. A percentage is null where the mean size is within the margin. Agreement between methods doesn't show that they're right.", "quantities": [{"quantity": "the ideal tensile strength, in GPa", "methods_and_checks": ["Plane-wave PAW DFT in VASP 6.6.1 (our patched build, which its runs name), at 0 K, without vibrations or spin–orbit coupling. A periodic bicrystal is stretched along its boundaries' normal, with its width held at the bulk's and no shear strain, and its atoms are relaxed at each step. The strength is the highest normal stress on that path. r²SCAN, PBEsol and RPBE each have a path of their own, on their own lattice and with their own random shaking. The cell is too small for a crack or a dislocation to start locally, so this is an ideal strength, far above a real one. In our tests, other shaking and a finer k-mesh changed 15 strengths of six boundaries by a median 2%, but one by over 10% (Cu with Bi), and moved Cu's stresses before the peak by up to 9% of its strength, and Al's by about 5%. Merely rerunning an Ir boundary that rearranges changed its strength by up to 12%. Doubling the cell's narrow side lowered the strength of Mo's Σ5 (310) by 11%, and made the Σ3 (111) of Mo and W give way sooner too, but didn't change that of NiAl's Σ5 (310). A second code, our DFT code, with the unstretched cell's height and shear relaxed, gave seven r²SCAN strengths from 5% lower to 0.5% higher. Ideal strengths of grain boundaries have no lab check, as real ones fail from flaws at far lower stresses."], "members": [{"member": "0°, Σ3 (111)[1-10] symmetric tilt boundary", "r²SCAN": 25.2, "PBEsol": 24.7, "RPBE": 20.6}, {"member": "90°, Σ3 (112)[1-10] symmetric tilt boundary", "r²SCAN": 25.3, "PBEsol": 23.5, "RPBE": 20.3}], "agreement": {"margin": 1.3, "all methods": {"on_each_member's_sign": {"agree": 2, "disagree": 0}, "on_each_pair's_order": {"agree": 0, "disagree": 0, "too_close_to_tell": 1}}, "PBEsol against r²SCAN": {"on_each_member's_sign": {"agree": 2, "disagree": 0}, "on_each_pair's_order": {"agree": 0, "disagree": 0, "too_close_to_tell": 1}, "mean_difference": -1.15, "mean_absolute_difference_as_percent_of_the_mean_size": 4.6, "mean_absolute_difference_in_changes_between_members_as_percent_of_their_mean_size": null}, "RPBE against r²SCAN": {"on_each_member's_sign": {"agree": 2, "disagree": 0}, "on_each_pair's_order": {"agree": 0, "disagree": 0, "too_close_to_tell": 1}, "mean_difference": -4.8, "mean_absolute_difference_as_percent_of_the_mean_size": 19.0, "mean_absolute_difference_in_changes_between_members_as_percent_of_their_mean_size": null}}}, {"quantity": "its change from that of the perfect crystal, or of the weaker grain where they differ, in per cent", "methods_and_checks": ["Plane-wave PAW DFT in VASP 6.6.1 (our patched build, which its runs name), at 0 K, without vibrations or spin–orbit coupling. A periodic bicrystal is stretched along its boundaries' normal, with its width held at the bulk's and no shear strain, and its atoms are relaxed at each step. The strength is the highest normal stress on that path. r²SCAN, PBEsol and RPBE each have a path of their own, on their own lattice and with their own random shaking. The cell is too small for a crack or a dislocation to start locally, so this is an ideal strength, far above a real one. In our tests, other shaking and a finer k-mesh changed 15 strengths of six boundaries by a median 2%, but one by over 10% (Cu with Bi), and moved Cu's stresses before the peak by up to 9% of its strength, and Al's by about 5%. Merely rerunning an Ir boundary that rearranges changed its strength by up to 12%. Doubling the cell's narrow side lowered the strength of Mo's Σ5 (310) by 11%, and made the Σ3 (111) of Mo and W give way sooner too, but didn't change that of NiAl's Σ5 (310). A second code, our DFT code, with the unstretched cell's height and shear relaxed, gave seven r²SCAN strengths from 5% lower to 0.5% higher. Ideal strengths of grain boundaries have no lab check, as real ones fail from flaws at far lower stresses."], "members": [{"member": "0°, Σ3 (111)[1-10] symmetric tilt boundary", "r²SCAN": -15.7, "PBEsol": -11.6, "RPBE": -12.5}, {"member": "90°, Σ3 (112)[1-10] symmetric tilt boundary", "r²SCAN": -14.6, "PBEsol": -16.1, "RPBE": -14.0}], "agreement": {"margin": 10.0, "all methods": {"on_each_member's_sign": {"agree": 2, "disagree": 0}, "on_each_pair's_order": {"agree": 0, "disagree": 0, "too_close_to_tell": 1}}, "PBEsol against r²SCAN": {"on_each_member's_sign": {"agree": 2, "disagree": 0}, "on_each_pair's_order": {"agree": 0, "disagree": 0, "too_close_to_tell": 1}, "mean_difference": 1.3, "mean_absolute_difference_as_percent_of_the_mean_size": 18.5, "mean_absolute_difference_in_changes_between_members_as_percent_of_their_mean_size": null}, "RPBE against r²SCAN": {"on_each_member's_sign": {"agree": 2, "disagree": 0}, "on_each_pair's_order": {"agree": 0, "disagree": 0, "too_close_to_tell": 1}, "mean_difference": 1.9, "mean_absolute_difference_as_percent_of_the_mean_size": 12.5, "mean_absolute_difference_in_changes_between_members_as_percent_of_their_mean_size": null}}}]}